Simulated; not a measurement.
{"material": "I-4m2 KGa₃(112) on Fm-3m MgO(100)", "family": "junctions of semiconductors and insulators", "design": {"substrate": "MgO", "film": "KGa3", "fit": 1}, "method": "One abrupt interface between two stoichiometric slabs in vacuum, at 0 K, with the film strained to the substrate. Indices are on the axes of each space group's standard setting. Each crystal was relaxed beforehand in r²SCAN+rVV10 in VASP. The learned potential PET-MAD ranked its faces and endings, and with D3 chose the arrangement, and but for magnetic metals and some other magnets set the film's thinning and inner displacements and each slab's far face, which DFT holds as they are. r²SCAN+rVV10 in our DFT code (PAW, 480 eV, dipole correction) relaxed up to 6 Å on each side of the interface, and the same atoms of each slab alone, for up to three pairs of endings. The values are those of the pair with the highest work of separation less the cost of its two cuts, which is the potential's less what the bare slabs gain in DFT. Band edges are those of the unstrained bulk crystals in HSE06, plus any spin–orbit shift from r²SCAN in VASP, lined up by the atoms' potentials in each slab's middle, and followed to the interface along any field there.", "check_against_measurements": {"summary": "The valence offsets were compared with published measurements on 103 pairs, whatever face was measured, and the conduction offsets on 40, many of them derived from measured gaps. They were 0.91 and 0.93 eV off (root mean square). Half of the valence offsets were within 0.38 eV, but 19 missed by over 1 eV, and the worst by 3.9 eV. Sorted afterwards, those with a face that is said to be made neutral by a partly filled plane, or with a warning of a field, did no better than predicting no change, and those with a gap of over 6 eV were about 1.2 eV off. The work and the dipole are unchecked. About a fifth of the library was added after this comparison: most of its magnets, ordered alloys and semimetals, every crystal of over 24 atoms, and those with Pr, Nd or a noble gas.", "properties": {"valence offset": {"bar": "missed, with a mean error in a change of 0.92 eV, against a bar of 0.35 and 1.76 for predicting no change", "least_change_taken_as_resolved": "0.95 eV"}, "conduction offset": {"bar": "missed, with a mean error in a change of 0.70 eV, against a bar of 0.35 and 1.42 for predicting no change", "least_change_taken_as_resolved": "0.95 eV"}}}, "known_limit": "Our DFT code often warns that a k-mesh, which is shifted off Γ, lacks the crystal's symmetry. For 107 bulk crystals with that warning, the HSE06 gaps were within 0.1 eV of VASP's. Its effect on the slabs is untested.", "warnings": ["Nothing tests how far the two crystals would react in time, or whether this interface could be grown. Other faces, endings or oxygen contents can give very different values."], "caution": "Some of these results are doubtful; see the notes after them.", "substrate": {"formula": "MgO", "space_group": "Fm-3m", "lattice_lengths_A": [4.185, 4.185, 4.185], "face": "(100)", "cells_in_the_ending": 1, "outer_planes_before_relaxing": "MgO, MgO at 2.1 Å", "on_the_relaxed_bare_face": "each element's outermost atom lies at a depth of 0.0 Å for O and 0.0 Å for Mg", "hse06_gap_eV": 6.69, "r2scan_rvv10_gap_without_spin_orbit_coupling_eV": 5.78, "spin_orbit_coupling_included": false, "bare_ionisation_energy_eV": 6.3, "bare_electron_affinity_eV": -0.39}, "film": {"formula": "KGa3", "space_group": "I-4m2", "lattice_lengths_A": [6.18, 6.18, 14.661], "face": "(112)", "cells_in_the_ending": 1, "outer_planes_before_relaxing": "Ga, Ga at 0.5 Å, KGa at 0.9 Å, Ga at 1.5 Å (the cut goes through a plane of Ga₂, and leaves it partly filled, with Ga)", "on_the_relaxed_bare_face": "each element's outermost atom lies at a depth of 0.0 Å for K and 0.3 Å for Ga", "note": "The lattice lengths are the unstrained crystal's, and the bare levels the strained film's.", "hse06_gap_eV": 0.52, "r2scan_rvv10_gap_without_spin_orbit_coupling_eV": 0.38, "spin_orbit_coupling_included": true, "bare_ionisation_energy_eV": 3.27, "bare_electron_affinity_eV": 2.75}, "fit": "1 cell of KGa₃(112) on 8 of MgO(100), with [1-10] along [001], in 70.0 Å² and 216 atoms; the film is strained by −1.9% and −4.2% in the plane and +2.9% along its normal", "values": {"valence_offset_eV": 3.39, "conduction_offset_eV": -2.78, "work_of_separation_J_per_m2": 0.37, "shortest_distance_across_A": 2.21, "interface_dipole_eV": 0.36, "alignment": "straddling (type I), with the lower conduction edge in KGa₃ and the higher valence edge in KGa₃"}, "standard_errors": {}, "definitions": {"valence_offset_eV": "The film's valence edge less the substrate's.", "conduction_offset_eV": "The film's conduction edge less the substrate's.", "work_of_separation_J_per_m2": "The energy to part the interface into two relaxed slabs, with the film still strained.", "shortest_distance_across_A": "The shortest distance between an atom of the substrate and one of the film.", "interface_dipole_eV": "How far joining raises the film's levels against the substrate's, from where a common vacuum level puts them."}, "search": ["the learned potential PET-MAD, with D3's dispersion, relaxed 32 placings, and has a work of separation of 0.45 J/m² for this one", "MgO ends, before relaxing and in one cell of its face, in MgO, MgO at 2.1 Å", "KGa₃ ends, before relaxing and in one cell of its face, in Ga, Ga at 0.5 Å, KGa at 0.9 Å, Ga at 1.5 Å (the cut goes through a plane of Ga₂, and leaves it partly filled, with Ga)"], "other_endings": [], "bonding": "shortest distance across 2.21 Å (Ga–O, the film's atom first); contacts within 1.17 times their covalent radii and 0.7 Å of both atoms' shortest: Ga–Mg 2.9 per nm² at 2.86–2.98 Å, K–O 1.4 per nm² at 3.08 Å, K–Mg 5.7 per nm² at 3.38–3.97 Å", "structure": {"cell_A": [[5.918, 5.918, 0.0], [-5.918, 5.918, 0.0], [0.0, 0.0, 56.0]], "symbols": "Mg O Mg O Mg O Mg O Mg O Mg O Mg O Mg O Mg O Mg O Mg O Mg O Mg O Mg O Mg O Mg O Mg O Mg O Mg O Mg O Mg O Mg O Mg O Mg O Mg O Mg O Mg O Mg O Mg O Mg O Mg O Mg O Mg O Mg O Mg O Mg O Mg O Mg O Mg O Mg O Mg O Mg O Mg O Mg O Mg O Mg O Mg O Mg O Mg O Mg O Mg O Mg O Mg O Mg O Mg O Mg O Mg O Mg O Mg O Mg O Mg O Mg O Mg O Mg O Mg O Mg O Mg O Mg O Mg O Mg O Mg O Mg O Ga Ga K Ga Ga K Ga Ga Ga K Ga Ga Ga Ga K Ga Ga K Ga Ga Ga K Ga Ga Ga Ga K Ga Ga K Ga Ga Ga K Ga Ga Ga Ga K Ga Ga K Ga Ga Ga K Ga Ga Ga Ga K Ga Ga K Ga Ga Ga K Ga Ga Ga Ga K Ga Ga K Ga Ga Ga K Ga Ga", "substrate_atoms": 144, "positions_from_the_learned_potential_A": [[2.96, 8.88, 7.13], [-1.48, 4.44, 7.12], [-1.48, 4.44, 9.22], [2.96, 8.88, 9.24], [-0.0, 5.92, 11.32], [-1.48, 4.44, 11.33], [-1.48, 4.44, 13.42], [-2.96, 5.92, 13.42], [-2.96, 2.96, 15.51], [-1.48, 4.44, 15.51], [-1.48, 4.44, 17.6], [-0.0, 2.96, 17.6], [-2.95, 2.96, 19.7], [-1.48, 4.44, 19.68], [-1.48, 4.43, 21.8], [-2.95, 2.96, 21.77], [2.95, 8.82, 23.92], [-1.46, 4.44, 23.96], [-2.96, 5.92, 7.13], [-1.48, 7.4, 7.12], [-1.48, 7.4, 9.22], [-2.96, 5.92, 9.24], [-0.0, 8.88, 11.32], [-1.48, 7.4, 11.33], [-1.48, 7.4, 13.42], [2.96, 2.96, 13.42], [-2.96, 5.92, 15.51], [-1.48, 7.4, 15.51], [-1.48, 7.4, 17.6], [-0.0, 5.92, 17.6], [-2.95, 5.92, 19.71], [-1.48, 7.4, 19.68], [-1.49, 7.4, 21.81], [-2.94, 5.92, 21.79], [-2.97, 5.95, 23.97], [-1.45, 7.41, 23.95], [5.92, 5.92, 7.13], [1.48, 1.48, 7.12], [1.48, 1.48, 9.22], [5.92, 5.92, 9.24], [2.96, 2.96, 11.32], [1.48, 1.48, 11.33], [1.48, 1.48, 13.42], [0.0, 2.96, 13.42], [0.0, 0.0, 15.51], [1.48, 1.48, 15.51], [1.48, 1.48, 17.6], [-2.96, 5.92, 17.6], [-5.92, 5.92, 19.7], [-4.44, 7.4, 19.69], [-4.43, 7.41, 21.81], [-5.91, 5.92, 21.76], [0.0, 0.01, 23.86], [1.47, 1.48, 23.87], [-0.0, 2.96, 7.13], [1.48, 4.44, 7.12], [1.48, 4.44, 9.22], [-0.0, 2.96, 9.24], [2.96, 5.92, 11.32], [1.48, 4.44, 11.33], [1.48, 4.44, 13.42], [0.0, 5.92, 13.42], [-0.0, 2.96, 15.51], [1.48, 4.44, 15.51], [1.48, 4.44, 17.6], [2.96, 2.96, 17.6], [0.0, 2.96, 19.71], [1.48, 4.44, 19.68], [1.49, 4.43, 21.8], [-0.0, 2.97, 21.78], [0.02, 2.94, 23.94], [1.48, 4.45, 23.87], [-0.0, 5.92, 7.13], [1.48, 7.4, 7.12], [1.48, 7.4, 9.22], [-0.0, 5.92, 9.24], [2.96, 8.88, 11.32], [1.48, 7.4, 11.33], [1.48, 7.4, 13.42], [0.0, 8.88, 13.42], [-0.0, 5.92, 15.51], [1.48, 7.4, 15.51], [1.48, 7.4, 17.6], [2.96, 5.92, 17.6], [-0.0, 5.92, 19.7], [1.48, 7.4, 19.68], [1.48, 7.4, 21.78], [-0.02, 5.91, 21.77], [0.03, 5.91, 23.84], [1.46, 7.38, 23.82], [-0.0, 8.88, 7.13], [1.48, 10.36, 7.12], [1.48, 10.36, 9.22], [-0.0, 8.88, 9.24], [-2.96, 5.92, 11.32], [1.48, 10.36, 11.33], [-4.44, 4.44, 13.42], [-5.92, 5.92, 13.42], [-0.0, 8.88, 15.51], [-4.44, 4.44, 15.51], [-4.44, 4.44, 17.6], [-2.96, 2.96, 17.6], [-0.0, 8.88, 19.7], [-4.43, 4.44, 19.68], [-4.43, 4.44, 21.78], [-0.01, 8.88, 21.77], [0.0, 8.89, 23.87], [-4.41, 4.44, 23.81], [2.96, 2.96, 7.13], [4.44, 4.44, 7.12], [4.44, 4.44, 9.22], [2.96, 2.96, 9.24], [5.92, 5.92, 11.32], [4.44, 4.44, 11.33], [4.44, 4.44, 13.42], [2.96, 5.92, 13.42], [2.96, 2.96, 15.51], [4.44, 4.44, 15.51], [4.44, 4.44, 17.6], [-0.0, 8.88, 17.6], [-2.96, 8.88, 19.71], [-1.48, 10.36, 19.68], [4.43, 4.44, 21.8], [-2.95, 8.88, 21.79], [2.95, 2.98, 24.01], [4.44, 4.46, 23.9], [2.96, 5.92, 7.13], [4.44, 7.4, 7.12], [4.44, 7.4, 9.22], [2.96, 5.92, 9.24], [-0.0, 2.96, 11.32], [4.44, 7.4, 11.33], [-1.48, 1.48, 13.42], [2.96, 8.88, 13.42], [2.96, 5.92, 15.51], [-1.48, 1.48, 15.51], [4.44, 7.4, 17.6], [5.92, 5.92, 17.6], [2.96, 5.92, 19.7], [-1.48, 1.48, 19.68], [-1.47, 1.48, 21.79], [2.96, 5.92, 21.76], [2.95, 5.93, 23.89], [-1.46, 1.46, 23.86], [-1.39, 7.1, 48.88], [-0.87, 9.53, 48.07], [-3.77, 4.73, 48.81], [-3.26, 8.49, 47.7], [0.71, 7.7, 47.34], [-0.11, 4.28, 47.41], [3.17, 7.55, 47.13], [3.6, 5.15, 46.76], [-1.54, 7.24, 46.07], [0.53, 0.96, 45.88], [-0.34, 9.47, 45.46], [3.0, 3.34, 45.17], [-2.5, 2.86, 44.99], [-2.1, 5.42, 44.42], [1.21, 6.23, 44.14], [1.5, 10.11, 43.92], [-0.69, 3.4, 43.43], [4.6, 5.84, 43.1], [1.69, 2.93, 43.08], [-3.79, 6.48, 42.74], [2.98, 8.69, 42.21], [-0.9, 8.39, 42.12], [-1.71, 5.08, 41.75], [-4.32, 4.7, 41.25], [2.14, 4.29, 41.1], [2.38, 6.88, 40.58], [-0.15, 1.79, 40.23], [0.13, 5.59, 40.13], [3.87, 4.86, 39.56], [-2.73, 7.25, 39.24], [0.29, 10.25, 39.22], [0.72, 7.89, 38.88], [1.57, 4.18, 38.35], [-2.31, 3.88, 38.26], [2.8, 6.49, 37.89], [0.19, 6.11, 37.39], [-5.19, 5.7, 37.24], [0.97, 2.37, 36.72], [-1.55, 9.11, 36.36], [4.64, 7.0, 36.27], [-3.45, 6.27, 35.7], [1.78, 8.66, 35.38], [-1.12, 5.74, 35.36], [-0.69, 3.38, 35.02], [0.16, 11.5, 34.48], [2.2, 5.29, 34.4], [1.39, 1.97, 34.03], [-1.22, 1.6, 33.52], [-0.67, 7.11, 33.37], [-0.44, 9.69, 32.86], [-2.96, 4.6, 32.5], [-2.68, 8.4, 32.41], [1.06, 7.67, 31.84], [0.36, 4.07, 31.53], [3.42, 7.13, 31.46], [3.83, 4.74, 31.17], [-1.23, 6.97, 30.69], [-5.13, 6.66, 30.45], [-0.07, 9.31, 30.2], [-2.66, 8.83, 29.62], [-2.0, 2.52, 29.37], [-1.83, 5.13, 29.11], [1.55, 5.85, 28.86], [1.89, 9.86, 28.8], [-0.27, 3.16, 27.69], [4.66, 5.35, 27.41], [2.15, 2.7, 27.33], [-3.61, 6.11, 27.25], [2.92, 8.04, 26.95], [-0.68, 7.54, 26.9], [-1.9, 4.43, 26.32], [1.36, 9.95, 26.2]], "relaxed_positions_A": [[2.96, 8.88, 7.13], [-1.48, 4.44, 7.12], [-1.48, 4.44, 9.22], [2.96, 8.88, 9.24], [-0.0, 5.92, 11.32], [-1.48, 4.44, 11.33], [-1.48, 4.44, 13.42], [-2.96, 5.92, 13.42], [-2.96, 2.96, 15.51], [-1.48, 4.44, 15.51], [-1.48, 4.44, 17.6], [0.0, 2.96, 17.6], [-2.96, 2.96, 19.7], [-1.48, 4.44, 19.7], [-1.48, 4.43, 21.8], [-2.95, 2.96, 21.81], [2.97, 8.8, 23.91], [-1.48, 4.44, 24.03], [-2.96, 5.92, 7.13], [-1.48, 7.4, 7.12], [-1.48, 7.4, 9.22], [-2.96, 5.92, 9.24], [-0.0, 8.88, 11.32], [-1.48, 7.4, 11.33], [-1.48, 7.4, 13.42], [2.96, 2.96, 13.42], [-2.96, 5.92, 15.51], [-1.48, 7.4, 15.51], [-1.48, 7.4, 17.6], [0.0, 5.92, 17.6], [-2.96, 5.92, 19.7], [-1.48, 7.4, 19.7], [-1.49, 7.4, 21.81], [-2.95, 5.91, 21.82], [-2.96, 5.98, 23.94], [-1.46, 7.41, 23.97], [5.92, 5.92, 7.13], [1.48, 1.48, 7.12], [1.48, 1.48, 9.22], [5.92, 5.92, 9.24], [2.96, 2.96, 11.32], [1.48, 1.48, 11.33], [1.48, 1.48, 13.42], [0.0, 2.96, 13.42], [0.0, 0.0, 15.51], [1.48, 1.48, 15.51], [1.48, 1.48, 17.6], [-2.96, 5.92, 17.6], [-5.92, 5.92, 19.7], [-4.44, 7.4, 19.71], [-4.43, 7.41, 21.82], [-5.91, 5.91, 21.8], [-0.01, 0.02, 23.88], [1.47, 1.48, 23.89], [-0.0, 2.96, 7.13], [1.48, 4.44, 7.12], [1.48, 4.44, 9.22], [-0.0, 2.96, 9.24], [2.96, 5.92, 11.32], [1.48, 4.44, 11.33], [1.48, 4.44, 13.42], [0.0, 5.92, 13.42], [0.0, 2.96, 15.51], [1.48, 4.44, 15.51], [1.48, 4.44, 17.6], [2.96, 2.96, 17.6], [0.0, 2.96, 19.7], [1.48, 4.44, 19.7], [1.48, 4.43, 21.81], [-0.01, 2.97, 21.81], [0.03, 2.94, 23.95], [1.47, 4.45, 23.9], [-0.0, 5.92, 7.13], [1.48, 7.4, 7.12], [1.48, 7.4, 9.22], [-0.0, 5.92, 9.24], [2.96, 8.88, 11.32], [1.48, 7.4, 11.33], [1.48, 7.4, 13.42], [0.0, 8.88, 13.42], [0.0, 5.92, 15.51], [1.48, 7.4, 15.51], [1.48, 7.4, 17.6], [2.96, 5.92, 17.6], [-0.0, 5.92, 19.7], [1.48, 7.4, 19.7], [1.48, 7.39, 21.79], [-0.02, 5.91, 21.8], [0.03, 5.92, 23.87], [1.47, 7.38, 23.86], [-0.0, 8.88, 7.13], [1.48, 10.36, 7.12], [1.48, 10.36, 9.22], [-0.0, 8.88, 9.24], [-2.96, 5.92, 11.32], [1.48, 10.36, 11.33], [-4.44, 4.44, 13.42], [-5.92, 5.92, 13.42], [0.0, 8.88, 15.51], [-4.44, 4.44, 15.51], [-4.44, 4.44, 17.6], [-2.96, 2.96, 17.6], [-0.0, 8.88, 19.7], [-4.43, 4.44, 19.7], [-4.42, 4.44, 21.79], [0.0, 8.88, 21.8], [-0.02, 8.87, 23.86], [-4.4, 4.43, 23.91], [2.96, 2.96, 7.13], [4.44, 4.44, 7.12], [4.44, 4.44, 9.22], [2.96, 2.96, 9.24], [5.92, 5.92, 11.32], [4.44, 4.44, 11.33], [4.44, 4.44, 13.42], [2.96, 5.92, 13.42], [2.96, 2.96, 15.51], [4.44, 4.44, 15.51], [4.44, 4.44, 17.6], [0.0, 8.88, 17.6], [-2.96, 8.88, 19.7], [-1.48, 10.36, 19.7], [4.43, 4.44, 21.8], [-2.95, 8.87, 21.81], [2.94, 2.98, 23.97], [4.43, 4.45, 23.91], [2.96, 5.92, 7.13], [4.44, 7.4, 7.12], [4.44, 7.4, 9.22], [2.96, 5.92, 9.24], [-0.0, 2.96, 11.32], [4.44, 7.4, 11.33], [-1.48, 1.48, 13.42], [2.96, 8.88, 13.42], [2.96, 5.92, 15.51], [-1.48, 1.48, 15.51], [4.44, 7.4, 17.6], [5.92, 5.92, 17.6], [2.96, 5.92, 19.7], [-1.48, 1.48, 19.7], [-1.47, 1.48, 21.8], [2.96, 5.92, 21.79], [2.95, 5.91, 23.88], [-1.47, 1.47, 23.9], [-1.38, 7.05, 48.97], [-0.86, 9.48, 48.15], [-3.76, 4.68, 48.89], [-3.25, 8.44, 47.78], [0.72, 7.65, 47.42], [-0.1, 4.24, 47.49], [3.18, 7.5, 47.22], [3.61, 5.1, 46.85], [-1.53, 7.19, 46.16], [0.54, 0.91, 45.97], [-0.33, 9.42, 45.54], [3.0, 3.29, 45.25], [-2.5, 2.81, 45.08], [-2.09, 5.38, 44.5], [1.22, 6.18, 44.22], [1.51, 10.06, 44.01], [-0.69, 3.35, 43.51], [4.61, 5.79, 43.19], [1.7, 2.88, 43.17], [-3.78, 6.43, 42.83], [2.99, 8.64, 42.29], [-0.89, 8.34, 42.21], [-1.7, 5.03, 41.84], [-4.31, 4.66, 41.33], [2.15, 4.24, 41.18], [2.38, 6.83, 40.66], [-0.14, 1.74, 40.31], [0.14, 5.54, 40.22], [3.88, 4.81, 39.65], [-2.72, 7.2, 39.32], [0.3, 10.2, 39.31], [0.73, 7.84, 38.96], [1.58, 4.13, 38.43], [-2.3, 3.83, 38.35], [2.81, 6.44, 37.98], [0.2, 6.06, 37.47], [-5.18, 5.65, 37.32], [0.98, 2.32, 36.8], [-1.54, 9.06, 36.45], [4.65, 6.95, 36.35], [-3.44, 6.22, 35.79], [1.79, 8.61, 35.46], [-1.11, 5.69, 35.44], [-0.68, 3.33, 35.1], [0.17, 11.45, 34.57], [2.21, 5.24, 34.48], [1.4, 1.93, 34.11], [-1.21, 1.55, 33.61], [-0.67, 7.06, 33.46], [-0.43, 9.64, 32.94], [-2.95, 4.55, 32.59], [-2.67, 8.36, 32.49], [1.07, 7.63, 31.92], [0.35, 4.04, 31.6], [3.42, 7.09, 31.55], [3.78, 4.68, 31.24], [-1.23, 6.96, 30.74], [-5.16, 6.64, 30.53], [-0.06, 9.3, 30.31], [-2.75, 8.78, 29.66], [-2.03, 2.54, 29.52], [-1.86, 5.12, 29.19], [1.53, 5.89, 28.9], [1.85, 9.89, 28.85], [-0.33, 3.18, 27.76], [4.65, 5.43, 27.44], [2.05, 2.73, 27.39], [-3.63, 6.17, 27.29], [2.95, 8.3, 27.06], [-0.69, 7.67, 26.94], [-1.82, 4.59, 26.31], [1.32, 10.08, 26.09]], "largest_force_eV_per_A": 0.034}, "notes_on_the_results": {"warnings": ["Alone, the slab of KGa₃ has states deep in its gap, as a face that isn't fully reconstructed does. Its bare levels, the dipole and the work may therefore be far from a real surface's, and so may the line-up where the crystals hardly bond.", "The joined cell has next to no gap in r²SCAN, so the offsets depend on how the states there are filled.", "Alone, the slab of KGa₃ has rearranged, moving an atom of K by 1.3 Å. Its bare levels are that slab's, and the work is measured against it."]}, "run_times": ["structure search with the learned potential PET-MAD and D3 (216 atoms): 327 s on 16 vCPUs (AMD EPYC).", "r²SCAN+rVV10 potentials and edges of a bulk crystal in our DFT code, 2 runs (2 to 12 atoms): 6 to 23 s each on 16 vCPUs (Intel Xeon).", "HSE06 band edges of a bulk crystal in our DFT code, 2 runs (2 to 12 atoms): 4 to 25 s each on 16 vCPUs (AMD EPYC, Intel Xeon).", "r²SCAN+rVV10 relaxation of a slab in our DFT code, 3 runs (72 to 216 atoms): 54 to 959 s each on 16 vCPUs (AMD EPYC, Intel Xeon).", "r²SCAN+rVV10 single point of a slab in our DFT code (216 atoms): 564 s on 60 vCPUs (Intel Xeon).", "r²SCAN+rVV10 single point of a slab in our DFT code, 2 runs (72 to 144 atoms): 48 to 81 s each on 16 vCPUs (AMD EPYC)."]}